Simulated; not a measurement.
{"step": "W(CH3)2* + H* → W(CH3)* + CH4*", "face": "tetragonal WSi₂(112)", "method": "r²SCAN+rVV10 single points in two plane-wave PAW programs, our DFT code and VASP 6.6.1 (at 600 eV, mostly on its GW or hard potentials, with real-space projectors and from a rough start in RPBE), on a saddle and the minima on its two sides, as rev-vdW-DF2 made them from a learned potential's path. They share the slab of 84 atoms, the k-mesh and the smearing. Both values are without spin, so that they can be compared. rev-vdW-DF2 found no moment at the saddle, though r²SCAN may have a lower, magnetic state. The minima needn't be the lowest states of the reactants and products, and a star marks what is adsorbed. This tests the programs, and says nothing of the functional's own error.", "bonded": {"before": "W to 5 Si and 2 W; H to 1 Si", "top": "W to 5 Si and 2 W; H to 1 Si", "after": "W to 5 Si and 2 W"}, "top_above_the_minimum_before_it_eV": {"our DFT code": 0.113, "VASP": 0.111, "difference": "0.002 eV, 1.8% of their mean size"}, "top_above_the_minimum_after_it_eV": {"our DFT code": 0.906, "VASP": 0.902, "difference": "0.004 eV, 0.4% of their mean size"}, "run_times": ["r²SCAN+rVV10 single point on a slab in our DFT code, with a search for lower electronic states, 3 runs (94 atoms): 144 to 165 s each on 16 vCPUs (AMD EPYC)."]}